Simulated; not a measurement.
{"series": "Paramagnetic pairs with As on a site of C in diamond, at the charge 0", "what_changes": "its partner (a small v is a vacancy)", "about": "These values are gathered from the members' own records, and the series may have further members that aren't given here. A pair of members is compared in the methods that have both. The methods disagree on it if two put it in opposite orders, each by more than any stated margin, and it's otherwise too close to tell if one is within that margin. Signs are counted likewise. A percentage is null where the mean size is within the margin. Agreement between methods doesn't show that they're right.", "quantities": [{"quantity": "the principal hyperfine coupling of ¹³C, for the shell and along the axis where it's largest in HSE06, in MHz", "methods_and_checks": ["These are calculated by DFT in VASP, in HSE06, a dielectric-dependent PBE0, r²SCAN and PBEsol, all at HSE06's static structure, with no spin–orbit coupling. Even in the hybrids, a small isotropic part can be off by tens of per cent or more for that reason, as each record's tests on radicals show. Each cell has one k-point. For the same spin density a coupling goes as 1/S. Against measured couplings, HSE06's median error in size was 7% for nuclei other than transition-metal guests' own, which passed our check, and 39% for those, which missed it: d³ and d⁵ ions were too small, and the d⁷ and d⁸ ions of Co, Ni and Cu too large."], "members": [{"member": "Be_C, S = 1/2", "HSE06": 60.2, "DD-PBE0": 56.8, "r²SCAN": 65.2, "PBEsol": 47.2}, {"member": "C_i, S = 1/2", "note": "Its name describes its structure poorly.", "HSE06": 238.0, "DD-PBE0": 228.0, "r²SCAN": 291.0, "PBEsol": 194.0}, {"member": "Mg_C, S = 1/2", "HSE06": 85.0, "DD-PBE0": 80.0, "r²SCAN": 88.7, "PBEsol": 65.4}, {"member": "v_C, S = 1/2", "note": "its own record has a further note. The energy changes little in HSE06 as the spin is shared otherwise among its atoms, so a real centre may share it otherwise, or show an average.", "HSE06": 132.0, "DD-PBE0": 123.0, "r²SCAN": 130.0, "PBEsol": 96.6}], "agreement": {"margin": 1.0, "all methods": {"on_each_member's_sign": {"agree": 4, "disagree": 0}, "on_each_pair's_order": {"agree": 6, "disagree": 0}}, "DD-PBE0 against HSE06": {"on_each_member's_sign": {"agree": 4, "disagree": 0}, "on_each_pair's_order": {"agree": 6, "disagree": 0}, "mean_difference": -6.85, "mean_absolute_difference_as_percent_of_the_mean_size": 5.3, "mean_absolute_difference_in_changes_between_members_as_percent_of_their_mean_size": 4.1}, "r²SCAN against HSE06": {"on_each_member's_sign": {"agree": 4, "disagree": 0}, "on_each_pair's_order": {"agree": 6, "disagree": 0}, "mean_difference": 14.9, "mean_absolute_difference_as_percent_of_the_mean_size": 12.4, "mean_absolute_difference_in_changes_between_members_as_percent_of_their_mean_size": 28.7}, "PBEsol against HSE06": {"on_each_member's_sign": {"agree": 4, "disagree": 0}, "on_each_pair's_order": {"agree": 6, "disagree": 0}, "mean_difference": -28.0, "mean_absolute_difference_as_percent_of_the_mean_size": 21.7, "mean_absolute_difference_in_changes_between_members_as_percent_of_their_mean_size": 18.7}}}]}